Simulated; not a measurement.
{"formula": "FrGdTe2", "space_group": "R-3m", "property": "orbital make-up of the electronic states", "method": {"name": "r²SCAN+rVV10, with Löwdin's projections of the states", "program": "our DFT code", "known_error": "In our tests on 61 crystals, our DFT code and VASP agreed within 0.05 eV on a centre and 1 point on a share nine times in ten, but another choice of orbitals often changes a share by 10 to 60% of itself, and typically moves a centre by 0.1 eV, or by 0.3 for an early metal's d and 0.7 for a metal's p."}, "notes": ["Our DFT code projects the states on free atoms' orbitals, made orthogonal by Löwdin's method, and our own script averages over energy, so counts and shares are approximate.", "A shell's centre is the mean energy of the middle 80% of its filled states, over all its element's atoms, and its marks are the means around their 10% and 90% points. Its count includes its share of the bonds, so a formally empty shell has one too.", "r²SCAN puts Gd's filled 4f states about 3 eV too high, and its empty ones too low.", "Energies are from the valence-band top, and states are counted down to −12 eV, or −17 for Gd 5d, Te 5s and Te 5p. A shell may have gaps between its marks, so its centre is a mean and needn't be a level. Weight in a distant band can pull a mark far out, and the centre too.", "The shares of the highest filled and the lowest empty state are means over any states that are degenerate with them. Those within 0.3 eV can differ, since a flatter band nearby can outweigh that state.", "The rest of the states lies in shells that aren't named, such as most elements' outer s, or in no orbital, as between the atoms. Most metals' empty p shells aren't projected on, so their neighbours' counts and shares take in part of that weight.", "The d shell of Gd is wide enough to take in part of the neighbours' states, so its weight in the filled states can be too high.", "These states are calculated without spin–orbit coupling, which would split Gd 4f and Te 5p.", "The remaining notes are on the crystal's structure and ground state.", "Nearly all the compounds of Fr from which the hull is built are copies of like elements' compounds, so a missing competing phase is likelier than usual.", "The gap in r²SCAN+rVV10 is typically 20 to 30% too narrow, by our tests.", "With spin–orbit coupling a gap in r²SCAN+rVV10 is usually too narrow, so it needn't be nearer the real one than the gap without.", "r²SCAN+rVV10 can choose the wrong magnetic order, or give one to a crystal that really has none."], "values": {"filled_shells": {"Gd 5d": {"electrons_per_atom": 1.8, "centre_eV": null, "lower_mark_eV": null, "upper_mark_eV": -1.0}, "Gd 4f": {"electrons_per_atom": 7.1, "centre_eV": -5.06, "lower_mark_eV": -5.1, "upper_mark_eV": -5.0}, "Te 5s": {"electrons_per_atom": 1.7, "centre_eV": -10.06, "lower_mark_eV": -10.4, "upper_mark_eV": -9.2}, "Te 5p": {"electrons_per_atom": 4.8, "centre_eV": -1.5, "lower_mark_eV": -2.6, "upper_mark_eV": -0.6}}, "shares_within_0.3_eV_of_the_valence_band_top_percent": {"Te 5p": 90, "Gd 4f": 4, "Gd 5d": 4, "the rest": 2}, "shares_within_0.3_eV_of_the_conduction_band_bottom_percent": {"Gd 5d": 53, "Gd 4f": 24, "Te 5p": 4, "the rest": 18}, "shares_of_the_highest_filled_state_percent": {"Te 5p": 93, "Gd 4f": 5, "the rest": 1}, "shares_of_the_lowest_empty_state_percent": {"Gd 5d": 70, "Te 5p": 4, "the rest": 26}}, "structure": {"cell": {"a": 4.547, "c": 27.097}, "sites": [["Fr", "3a", 0, 0, 0], ["Gd", "3b", 0, 0, 0.5], ["Te", "6c", 0, 0, 0.2296]], "relaxed_in": "r²SCAN+rVV10", "starting_structure": "a guess, made by putting other elements into another crystal's structure, with its cell estimated from like compounds, by learned potentials and a fit to DFT's volumes"}, "ground_state": {"method": "r²SCAN+rVV10", "program": "our DFT code", "energy_above_hull_meV_per_atom": 0, "magnetic_order": "antiferromagnetic"}, "notes_on_the_results": {"notes": ["Part of Gd 5d lies far down, among the s bands, which pull its lower mark down to −8.9 eV, and can pull its centre too, which comes out at −2.30 eV, so neither is given as a value."]}, "run_times": {"this_property": ["Our DFT code, r²SCAN+rVV10 single point with density of states (8 atoms, 144 k-points, 1,183-point k-mesh for the density of states, spin-polarised): 3.1 min on 16 vCPUs (Intel Xeon)."]}}